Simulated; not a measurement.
{"formula": "FrFe2S3", "space_group": "Cmcm", "property": "altermagnetism and spin splitting", "method": {"name": "r²SCAN+rVV10", "program": "dft", "known_error": "Its classing of a given order agreed with a second analysis for all 137 antiferromagnets in our tests, so it is as sure as the calculated order and structure."}, "notes": ["The values leave out spin–orbit coupling.", "The remaining notes are on the crystal's structure and ground state.", "Nearly all the compounds of Fr from which the hull is built are copies of like elements' compounds, so a missing competing phase is likelier than usual.", "Without a U, the gap in r²SCAN+rVV10 of a compound with moments on an open d shell can be several times too narrow.", "r²SCAN+rVV10 can choose the wrong magnetic order, or give one to a crystal that really has none."], "values": {"is_altermagnet": false, "largest_spin_moment_within_a_sphere_μB": 3.09, "best_other_order_less_best_altermagnet_meV_per_magnetic_atom": -0.6}, "structure": {"cell": {"a": 9.602, "b": 11.645, "c": 5.515}, "sites": [["Fr", "4c", 0, 0.1645, 0.25], ["Fe", "8e", 0.3617, 0, 0], ["S", "4c", 0, 0.6122, 0.25], ["S", "8g", 0.2373, 0.8934, 0.25]], "relaxed_in": "r²SCAN+rVV10", "starting_structure": "a guess, made by putting other elements into another crystal's structure, with its cell estimated from like compounds, by learned potentials and a fit to DFT's volumes"}, "ground_state": {"method": "r²SCAN+rVV10", "program": "dft", "energy_above_hull_meV_per_atom": 0, "magnetic_order": "antiferromagnetic"}, "notes_on_the_results": {"notes": ["In the calculated order, spins are parallel out to 2.66 Å, and opposed in all of the Fe–Fe pairs at 2.76 Å and in all at 3.83 Å. The real crystal's pattern can be another.", "It isn't an altermagnet, since a translation takes one spin's atoms to the other's, which makes the two spins' bands the same at every k-point. Of the orders that were searched, the best altermagnet lies 0.6 meV per Fe higher. That compares the best order of each sort on the structure and k-points of the search's rougher runs, and so leaves out what each gains by relaxing. The two oppose about the same shares of the near pairs of spins, so a list of orders by those shares may show them as one."]}}